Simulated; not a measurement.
{"material": "I4/mcm Nb₅Ge₃(110) on P4₂/nmc HfO₂(100)", "family": "metals on semiconductors and insulators", "design": {"substrate": "HfO2 P4_2/nmc", "film": "Nb5Ge3", "fit": 1}, "method": "One abrupt interface between two stoichiometric slabs in vacuum, at 0 K, with the film strained to the substrate. Indices are on the axes of each space group's standard setting. Each crystal was relaxed beforehand in r²SCAN+rVV10 in VASP. The learned potential PET-MAD ranked its faces and endings, and with D3 chose the arrangement, and but for magnetic metals and some other magnets set the film's thinning and inner displacements and each slab's far face, which DFT holds as they are. r²SCAN+rVV10 in our DFT code (PAW, 480 eV, dipole correction) relaxed up to 6 Å on each side of the interface, and the same atoms of each slab alone, for up to three pairs of endings. The values are those of the pair with the highest work of separation less the cost of its two cuts, which is the potential's less what the bare slabs gain in DFT. Band edges are those of the unstrained bulk crystals in HSE06, plus any spin–orbit shift from r²SCAN in VASP, lined up by the atoms' potentials in each slab's middle, and followed to the interface along any field there.", "check_against_measurements": {"summary": "The barriers were compared with published measurements on 249 pairs, whatever face was measured and with a pair's two barriers related by its measured gap, and were 0.45 eV off for electrons and 0.53 for holes (root mean square), with the largest misses on wide gaps. Their differences between two substrates under one metal beat predicting none, though for electrons only narrowly without the gaps of over 5 eV, but those between two metals on one substrate didn't: they were 0.44 eV off against 0.38, though 70% of those measured at 0.2 eV or more had the right sign. The works were compared with those of 62 pairs, mostly from liquid drops on ceramics or glass and then raised by 28% (the median by which the solid metals' calculated surface energies exceed their liquids' measured surface tensions), and were 0.76 J/m² too high on average, most of all on nitrides, SiC and diamond, and their differences were worse than predicting none (1.04 against 0.54 J/m²). The dipole is unchecked. Where two metals' barriers were calculated to differ by 0.65 eV or more, the measured difference was typically a third of that, so a ranking of metals is the calculation's, and may not hold in real contacts. The 25 electron barriers that were calculated at 0.6 eV or less, with 1.5 eV or more for holes, were 0.5 eV too low on average. About a fifth of the library was added after this comparison: most of its magnets, ordered alloys and semimetals, every crystal of over 24 atoms, and those with Pr, Nd or a noble gas. Eleven electron barriers with those metals, seven of them Cr's, were then 0.77 eV off, or 0.43 without Cr on BN, which was 2.2 eV too low. Three more were stopped unfinished.", "properties": {"electron barrier": {"bar": "missed, with an error in a change of substrate of 0.63 eV, against a bar of 0.40 and 1.31 for predicting no change", "least_change_taken_as_resolved": "0.65 eV"}, "hole barrier": {"bar": "missed, with an error in a change of substrate of 0.80 eV, against a bar of 0.40 and 1.71 for predicting no change", "least_change_taken_as_resolved": "0.8 eV"}}, "failed": {"a barrier's change between two metals on one substrate": "an error of 0.44 eV, against a bar of 0.40 and 0.38 for predicting no change", "work of separation": "an error in a change of 1.04 J/m², against a bar of 0.45 and 0.54 for predicting no change"}}, "known_limit": "Against measurements of liquid metals on crystals with a gap, this method's works of separation did worse than predicting no change. They are those of ideal, clean faces, and can be many times the measured ones, above all on diamond, SiC and nitrides.", "warnings": ["Nothing tests how far the two crystals would react in time, or whether this interface could be grown. Other faces, endings or oxygen contents can give very different values."], "substrate": {"formula": "HfO2", "space_group": "P4_2/nmc", "lattice_lengths_A": [3.564, 3.564, 5.152], "face": "(100)", "cells_in_the_ending": 1, "outer_planes_before_relaxing": "HfO₂, HfO₂ at 1.8 Å", "on_the_relaxed_bare_face": "each element's outermost atom lies at a depth of 0.0 Å for O and 0.3 Å for Hf", "hse06_gap_eV": 6.3, "r2scan_rvv10_gap_without_spin_orbit_coupling_eV": 5.16, "spin_orbit_coupling_included": true, "bare_ionisation_energy_eV": 7.19, "bare_electron_affinity_eV": 0.88}, "film": {"formula": "Nb5Ge3", "space_group": "I4/mcm", "lattice_lengths_A": [10.162, 10.162, 5.123], "face": "(110)", "cells_in_the_ending": 1, "outer_planes_before_relaxing": "Nb₂Ge, Nb₂ at 1.1 Å, Nb₂Ge₂ at 2.5 Å", "on_the_relaxed_bare_face": "each element's outermost atom lies at a depth of 0.0 Å for Ge and 0.1 Å for Nb", "note": "The lattice lengths are the unstrained crystal's, and the bare levels the strained film's.", "bare_work_function_eV": 3.91}, "fit": "2 cells of Nb₅Ge₃(110) on 4 of HfO₂(100), with [001] along [001], in 73.5 Å² and 196 atoms; the film is strained by +0.6% and −0.8% in the plane and +0.2% along its normal", "values": {"electron_barrier_eV": 2.13, "hole_barrier_eV": 4.17, "work_of_separation_J_per_m2": 2.25, "shortest_distance_across_A": 2.04, "interface_dipole_eV": 0.89}, "standard_errors": {}, "definitions": {"electron_barrier_eV": "The substrate's conduction edge less the Fermi level.", "hole_barrier_eV": "The Fermi level less the substrate's valence edge.", "work_of_separation_J_per_m2": "The energy to part the interface into two relaxed slabs, with the film still strained.", "shortest_distance_across_A": "The shortest distance between an atom of the substrate and one of the film.", "interface_dipole_eV": "How far joining raises the film's levels against the substrate's, from where a common vacuum level puts them."}, "search": ["the learned potential PET-MAD, with D3's dispersion, relaxed 30 placings of 3 pairs of endings, and has a work of separation of 2.32 J/m² for this one", "HfO₂ ends, before relaxing and in one cell of its face, in HfO₂, HfO₂ at 1.8 Å", "Nb₅Ge₃ ends, before relaxing and in one cell of its face, in Nb₂Ge, Nb₂ at 1.1 Å, Nb₂Ge₂ at 2.5 Å"], "other_endings": ["in the same DFT with Nb₅Ge₃ ending in Ge, Nb₂Ge at 1.1 Å, Nb₂ at 2.1 Å (the cut goes through a plane of Ge₂, and leaves it partly filled, with Ge), which ranks 0.52 J/m² behind: electron barrier 2.44 eV, hole barrier 3.86 eV, dipole +1.27 eV and work of separation 1.68 J/m², with a bare work function of 4.59 eV for Nb₅Ge₃ and Nb–O nearest across (its joined cell's furthest atom, of Ge, moved 2.50 Å; less sure, for a rearranged joined cell and a rearranged bare slab)", "in the same DFT with Nb₅Ge₃ ending in Ge₂, Nb₂Ge at 1.1 Å, Nb₂ at 2.1 Å, which ranks 0.93 J/m² behind: electron barrier 1.53 eV, hole barrier 4.78 eV, dipole +2.45 eV and work of separation 1.31 J/m², with a bare work function of 4.86 eV for Nb₅Ge₃ and Nb–O nearest across (its joined cell's furthest atom, of O, moved 2.66 Å; less sure, for a rearranged joined cell and the start of a reaction or of mixing)"], "bonding": "shortest distance across 2.04 Å (Nb–O, the film's atom first); contacts within 1.17 times their covalent radii and 0.7 Å of both atoms' shortest: Nb–O 5.4 per nm² at 2.04 Å, Ge–Hf 2.7 per nm² at 2.81–2.85 Å, Nb–Hf 5.4 per nm² at 3.72–3.79 Å", "structure": {"cell_A": [[0.0, 5.152, 0.0], [-14.257, 0.0, 0.0], [0.0, 0.0, 48.0]], "symbols": "Hf O O Hf O O Hf O O Hf O O Hf O O Hf O O Hf O O Hf O O Hf O O Hf O O Hf O O Hf O O Hf O O Hf O O Hf O O Hf O O Hf O O Hf O O Hf O O Hf O O Hf O O Hf O O Hf O O Hf O O Hf O O Hf O O Hf O O Hf O O Hf O O Hf O O Hf O O Hf O O Hf O O Hf O O Hf O O Hf O O Hf O O Hf O O Hf O O Hf O O Hf O O Hf O O Hf O O Hf O O Ge Ge Nb Nb Ge Nb Nb Nb Nb Ge Ge Nb Nb Ge Nb Nb Ge Ge Nb Nb Ge Nb Nb Nb Nb Ge Ge Nb Nb Ge Nb Nb Ge Ge Nb Nb Ge Nb Nb Nb Nb Ge Ge Nb Nb Ge Nb Nb Ge Ge Nb Nb Ge Nb Nb Nb Nb Ge Ge Nb Nb Ge Nb Nb", "substrate_atoms": 132, "positions_from_the_learned_potential_A": [[-10.69, 2.05, 7.56], [-8.91, 0.91, 7.22], [-8.91, 3.34, 7.29], [-8.91, 4.68, 8.83], [-10.69, 0.69, 9.07], [-10.69, 3.31, 9.12], [-10.69, 2.52, 11.05], [-8.91, 1.57, 11.04], [-8.91, 4.14, 10.89], [-8.91, 0.0, 12.73], [-10.69, 1.04, 12.73], [-10.69, 3.61, 12.73], [-10.69, 2.58, 14.51], [-8.91, 1.54, 14.51], [-8.91, 4.11, 14.51], [-8.91, 0.0, 16.29], [-10.69, 1.04, 16.29], [-10.69, 3.61, 16.29], [-10.69, 2.58, 18.07], [-8.91, 1.54, 18.07], [-8.91, 4.11, 18.07], [-8.91, 0.0, 19.85], [-10.69, 1.04, 19.85], [-10.69, 3.61, 19.85], [-10.68, 2.58, 21.61], [-8.87, 1.5, 21.74], [-8.96, 4.09, 21.63], [-8.86, 5.11, 23.49], [-10.69, 0.99, 23.38], [-10.7, 3.64, 23.48], [-10.71, 2.35, 25.0], [-8.89, 1.41, 25.04], [-8.85, 3.91, 25.49], [-7.13, 2.05, 7.56], [-5.35, 0.91, 7.22], [-5.35, 3.34, 7.29], [-5.35, 4.68, 8.83], [-7.13, 0.69, 9.07], [-7.13, 3.31, 9.12], [-7.13, 2.52, 11.05], [-5.35, 1.57, 11.04], [-5.35, 4.14, 10.89], [-5.35, 0.0, 12.73], [-7.13, 1.04, 12.73], [-7.13, 3.61, 12.73], [-7.13, 2.58, 14.51], [-5.35, 1.54, 14.51], [-5.35, 4.11, 14.51], [-5.35, 0.0, 16.29], [-7.13, 1.04, 16.29], [-7.13, 3.61, 16.29], [-7.13, 2.58, 18.07], [-5.35, 1.54, 18.07], [-5.35, 4.11, 18.07], [-5.35, 0.0, 19.85], [-7.13, 1.04, 19.85], [-7.13, 3.61, 19.85], [-7.12, 2.57, 21.6], [-5.32, 1.52, 21.64], [-5.44, 4.1, 21.66], [-5.33, 5.02, 23.47], [-7.0, 1.04, 23.53], [-7.29, 3.61, 23.44], [-7.12, 2.47, 25.16], [-5.33, 1.27, 25.56], [-5.34, 3.72, 25.03], [-3.56, 2.05, 7.56], [-1.78, 0.91, 7.22], [-1.78, 3.34, 7.29], [-1.78, 4.68, 8.83], [-3.56, 0.69, 9.07], [-3.57, 3.31, 9.12], [-3.56, 2.52, 11.05], [-1.78, 1.57, 11.04], [-1.78, 4.14, 10.89], [-1.78, 0.0, 12.73], [-3.56, 1.04, 12.73], [-3.56, 3.61, 12.73], [-3.56, 2.58, 14.51], [-1.78, 1.54, 14.51], [-1.78, 4.11, 14.51], [-1.78, 0.0, 16.29], [-3.56, 1.04, 16.29], [-3.56, 3.61, 16.29], [-3.56, 2.58, 18.07], [-1.78, 1.54, 18.07], [-1.78, 4.11, 18.07], [-1.78, 0.0, 19.85], [-3.56, 1.04, 19.85], [-3.56, 3.61, 19.85], [-3.56, 2.53, 21.54], [-1.8, 1.52, 21.63], [-1.68, 4.1, 21.66], [-1.8, 5.02, 23.48], [-3.56, 1.04, 23.58], [-3.56, 3.66, 23.27], [-3.57, 2.56, 25.01], [-1.79, 1.27, 25.56], [-1.79, 3.72, 25.03], [-0.0, 2.05, 7.56], [-12.48, 0.91, 7.22], [-12.48, 3.34, 7.29], [-12.47, 4.68, 8.83], [-14.26, 0.69, 9.07], [-0.0, 3.31, 9.12], [-14.25, 2.52, 11.05], [-12.47, 1.57, 11.04], [-12.48, 4.14, 10.89], [-12.47, 0.0, 12.73], [0.0, 1.04, 12.73], [0.0, 3.61, 12.73], [0.0, 2.58, 14.51], [-12.47, 1.54, 14.51], [-12.47, 4.11, 14.51], [-12.47, 0.0, 16.29], [0.0, 1.04, 16.29], [0.0, 3.61, 16.29], [0.0, 2.58, 18.07], [-12.47, 1.54, 18.07], [-12.47, 4.11, 18.07], [-12.47, 0.0, 19.85], [0.0, 1.04, 19.85], [0.0, 3.61, 19.85], [-0.0, 2.57, 21.6], [-12.51, 1.49, 21.75], [-12.43, 4.08, 21.62], [-12.52, 5.11, 23.47], [-0.14, 1.05, 23.52], [-14.09, 3.62, 23.44], [-0.01, 2.47, 25.16], [-12.5, 1.38, 25.04], [-12.51, 3.88, 25.5], [-14.24, 2.56, 40.78], [-14.25, 5.14, 40.78], [-9.22, 1.27, 39.72], [-12.15, 1.27, 39.72], [-10.68, 3.85, 39.65], [-13.19, 3.85, 38.62], [-8.18, 3.85, 38.62], [-10.68, 2.57, 37.23], [-10.69, 5.12, 37.23], [-8.33, 1.27, 37.21], [-13.04, 1.27, 37.21], [-8.16, 3.85, 35.75], [-13.21, 3.85, 35.75], [-10.68, 3.85, 34.84], [-12.12, 1.27, 34.68], [-9.25, 1.27, 34.68], [-14.25, 5.14, 33.62], [-14.25, 2.56, 33.62], [-9.25, 3.87, 32.57], [-12.12, 3.87, 32.57], [-10.68, 1.3, 32.41], [-13.21, 1.3, 31.46], [-8.16, 1.3, 31.46], [-10.68, 0.06, 30.02], [-10.68, 2.62, 30.06], [-8.34, 3.91, 30.02], [-13.03, 3.91, 30.03], [-8.11, 1.36, 28.58], [-13.26, 1.36, 28.59], [-10.68, 1.42, 27.66], [-12.19, 3.99, 27.47], [-9.18, 4.0, 27.47], [-7.12, 5.14, 40.78], [-7.12, 2.56, 40.78], [-2.09, 3.84, 39.72], [-5.02, 3.84, 39.72], [-3.55, 1.27, 39.65], [-6.06, 1.27, 38.62], [-1.05, 1.27, 38.62], [-3.56, 5.15, 37.23], [-3.56, 2.55, 37.23], [-1.2, 3.84, 37.21], [-5.91, 3.85, 37.21], [-1.03, 1.27, 35.75], [-6.08, 1.27, 35.75], [-3.55, 1.27, 34.84], [-4.99, 3.85, 34.68], [-2.12, 3.85, 34.68], [-7.12, 2.56, 33.62], [-7.12, 5.14, 33.62], [-2.12, 1.25, 32.58], [-4.99, 1.25, 32.58], [-3.56, 3.82, 32.42], [-6.09, 3.82, 31.46], [-1.02, 3.82, 31.46], [-3.56, 2.5, 30.07], [-3.56, 5.06, 30.03], [-1.2, 1.2, 30.05], [-5.91, 1.2, 30.05], [-0.99, 3.76, 28.6], [-6.11, 3.76, 28.6], [-3.55, 3.69, 27.65], [-5.04, 1.14, 27.54], [-2.07, 1.15, 27.54]], "relaxed_positions_A": [[-10.69, 2.05, 7.56], [-8.91, 0.91, 7.22], [-8.91, 3.34, 7.29], [-8.91, 4.68, 8.83], [-10.69, 0.69, 9.07], [-10.69, 3.31, 9.12], [-10.69, 2.52, 11.05], [-8.91, 1.57, 11.04], [-8.91, 4.14, 10.89], [-8.91, 0.0, 12.73], [-10.69, 1.04, 12.73], [-10.69, 3.61, 12.73], [-10.69, 2.58, 14.51], [-8.91, 1.54, 14.51], [-8.91, 4.11, 14.51], [-8.91, 0.0, 16.29], [-10.69, 1.04, 16.29], [-10.69, 3.61, 16.29], [-10.69, 2.58, 18.07], [-8.91, 1.54, 18.07], [-8.91, 4.11, 18.07], [-8.91, 0.0, 19.85], [-10.69, 1.04, 19.85], [-10.69, 3.61, 19.85], [-10.69, 2.56, 21.61], [-8.89, 1.55, 21.66], [-8.95, 4.14, 21.63], [-8.88, 5.03, 23.55], [-10.69, 0.95, 23.35], [-10.69, 3.6, 23.47], [-10.7, 2.31, 25.01], [-8.89, 1.36, 25.01], [-8.89, 3.84, 25.43], [-7.13, 2.05, 7.56], [-5.35, 0.91, 7.22], [-5.35, 3.34, 7.29], [-5.35, 4.68, 8.83], [-7.13, 0.69, 9.07], [-7.13, 3.31, 9.12], [-7.13, 2.52, 11.05], [-5.35, 1.57, 11.04], [-5.35, 4.14, 10.89], [-5.35, 0.0, 12.73], [-7.13, 1.04, 12.73], [-7.13, 3.61, 12.73], [-7.13, 2.58, 14.51], [-5.35, 1.54, 14.51], [-5.35, 4.11, 14.51], [-5.35, 0.0, 16.29], [-7.13, 1.04, 16.29], [-7.13, 3.61, 16.29], [-7.13, 2.58, 18.07], [-5.35, 1.54, 18.07], [-5.35, 4.11, 18.07], [-5.35, 0.0, 19.85], [-7.13, 1.04, 19.85], [-7.13, 3.61, 19.85], [-7.13, 2.57, 21.62], [-5.33, 1.55, 21.59], [-5.43, 4.13, 21.66], [-5.33, 5.01, 23.52], [-7.02, 1.01, 23.47], [-7.29, 3.58, 23.44], [-7.12, 2.42, 25.14], [-5.34, 1.22, 25.48], [-5.36, 3.68, 25.01], [-3.56, 2.05, 7.56], [-1.78, 0.91, 7.22], [-1.78, 3.34, 7.29], [-1.78, 4.68, 8.83], [-3.56, 0.69, 9.07], [-3.57, 3.31, 9.12], [-3.56, 2.52, 11.05], [-1.78, 1.57, 11.04], [-1.78, 4.14, 10.89], [-1.78, 0.0, 12.73], [-3.56, 1.04, 12.73], [-3.56, 3.61, 12.73], [-3.56, 2.58, 14.51], [-1.78, 1.54, 14.51], [-1.78, 4.11, 14.51], [-1.78, 0.0, 16.29], [-3.56, 1.04, 16.29], [-3.56, 3.61, 16.29], [-3.56, 2.58, 18.07], [-1.78, 1.54, 18.07], [-1.78, 4.11, 18.07], [-1.78, 0.0, 19.85], [-3.56, 1.04, 19.85], [-3.56, 3.61, 19.85], [-3.56, 2.54, 21.57], [-1.8, 1.56, 21.59], [-1.69, 4.13, 21.66], [-1.8, 5.01, 23.52], [-3.56, 1.04, 23.53], [-3.56, 3.65, 23.3], [-3.56, 2.53, 25.03], [-1.79, 1.22, 25.48], [-1.77, 3.68, 25.01], [-0.0, 2.05, 7.56], [-12.48, 0.91, 7.22], [-12.48, 3.34, 7.29], [-12.47, 4.68, 8.83], [-14.26, 0.69, 9.07], [-0.0, 3.31, 9.12], [-14.25, 2.52, 11.05], [-12.47, 1.57, 11.04], [-12.48, 4.14, 10.89], [-12.47, 0.0, 12.73], [0.0, 1.04, 12.73], [0.0, 3.61, 12.73], [0.0, 2.58, 14.51], [-12.47, 1.54, 14.51], [-12.47, 4.11, 14.51], [-12.47, 0.0, 16.29], [0.0, 1.04, 16.29], [0.0, 3.61, 16.29], [0.0, 2.58, 18.07], [-12.47, 1.54, 18.07], [-12.47, 4.11, 18.07], [-12.47, 0.0, 19.85], [0.0, 1.04, 19.85], [0.0, 3.61, 19.85], [0.0, 2.57, 21.62], [-12.49, 1.54, 21.67], [-12.44, 4.13, 21.63], [-12.51, 5.04, 23.54], [-0.12, 1.01, 23.46], [-14.09, 3.58, 23.44], [-0.01, 2.42, 25.14], [-12.5, 1.35, 25.01], [-12.48, 3.83, 25.43], [-14.25, 2.52, 40.77], [-14.25, 5.1, 40.77], [-9.22, 1.23, 39.71], [-12.15, 1.23, 39.71], [-10.69, 3.81, 39.64], [-13.2, 3.8, 38.61], [-8.18, 3.8, 38.61], [-10.69, 2.53, 37.22], [-10.69, 5.08, 37.22], [-8.33, 1.23, 37.2], [-13.05, 1.23, 37.2], [-8.16, 3.8, 35.74], [-13.22, 3.81, 35.74], [-10.69, 3.8, 34.83], [-12.13, 1.23, 34.67], [-9.25, 1.23, 34.67], [-14.25, 5.1, 33.61], [-14.25, 2.52, 33.61], [-9.24, 3.83, 32.55], [-12.14, 3.83, 32.55], [-10.69, 1.26, 32.39], [-13.21, 1.26, 31.43], [-8.17, 1.25, 31.43], [-10.69, 0.0, 30.02], [-10.69, 2.58, 30.04], [-8.35, 3.87, 30.0], [-13.03, 3.87, 30.0], [-8.12, 1.31, 28.54], [-13.25, 1.31, 28.55], [-10.69, 1.35, 27.65], [-12.21, 3.96, 27.45], [-9.17, 3.96, 27.45], [-7.12, 5.1, 40.77], [-7.12, 2.52, 40.77], [-2.09, 3.8, 39.71], [-5.02, 3.8, 39.71], [-3.56, 1.23, 39.64], [-6.07, 1.23, 38.61], [-1.05, 1.23, 38.61], [-3.56, 5.1, 37.22], [-3.56, 2.5, 37.22], [-1.2, 3.8, 37.2], [-5.92, 3.8, 37.2], [-1.03, 1.23, 35.74], [-6.09, 1.23, 35.74], [-3.56, 1.23, 34.83], [-5.0, 3.8, 34.67], [-2.12, 3.8, 34.67], [-7.12, 2.52, 33.61], [-7.13, 5.1, 33.61], [-2.11, 1.21, 32.56], [-5.01, 1.21, 32.56], [-3.56, 3.78, 32.39], [-6.09, 3.78, 31.43], [-1.03, 3.78, 31.43], [-3.56, 2.45, 30.05], [-3.56, 5.03, 30.02], [-1.22, 1.17, 30.02], [-5.91, 1.17, 30.02], [-1.0, 3.72, 28.55], [-6.12, 3.72, 28.56], [-3.56, 3.67, 27.64], [-5.07, 1.07, 27.5], [-2.06, 1.07, 27.5]], "largest_force_eV_per_A": 0.067}, "run_times": ["structure search with the learned potential PET-MAD and D3 (196 atoms): 645 s on 16 vCPUs (AMD EPYC).", "r²SCAN+rVV10 potentials and edges of a bulk crystal in our DFT code (6 atoms): 4 s on 16 vCPUs (AMD EPYC).", "HSE06 band edges of a bulk crystal in our DFT code (6 atoms): 7 s on 16 vCPUs (AMD EPYC).", "r²SCAN+rVV10 relaxation of a slab in our DFT code, 7 runs (64 to 196 atoms): 132 to 3,008 s each on 16 vCPUs (AMD EPYC, Intel Xeon).", "r²SCAN+rVV10 single point of a slab in our DFT code, 7 runs (64 to 196 atoms): 20 to 1,513 s each on 16 vCPUs (AMD EPYC, Intel Xeon)."]}